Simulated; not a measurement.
{"reaction": "Ta(CH3)3ClI + HI → Ta(CH3)3I2 + HCl", "what": "Protolysis in the gas: the I of HI takes the place of Cl on Ta, and that leaves with its H.", "about": "One reaction of two uncharged molecules in the gas. The first is a precursor for atomic layer or chemical vapour deposition, a fragment of one or the product of its earlier exchanges, and the other a co-reactant, etchant, by-product or radical that it may meet. Such reactions run where doses overlap, and are only analogues of those on a surface. The reaction was listed by rule, so the same pair may react faster in another way, and its molecules may never have been made. Each is taken as a monomer, though some, such as BH3 and many of Al's, dimerise. Formulas show which atoms are joined, and no multiple bonds.", "method": {"program": "PySCF 2.15.1, in Gaussian basis sets with density fitting. Elements beyond Kr have scalar-relativistic core potentials, and lighter ones no relativity.", "search": "The learned potential OrbMol-v2 searched each molecule's shapes, conformers and spins. It sought the path from random guesses with the bonds half made, and by drawing the free molecules together, and followed each saddle down on both sides. Isomers of one complex are taken to interconvert freely.", "structures": "The lowest few forms of each molecule and the lowest path's saddles were relaxed in ωB97X-D3(BJ), in def2-TZVP with def2-SVP on C and H. So were that path's intermediates, and the reactants' complex and the deepest one where the potential binds them by over 34 kJ/mol, in one whole spin. That functional also gave the harmonic vibrations (by finite differences), the dipoles, the Mayer bond orders and the Hirshfeld charges, whose free atoms are spherical, spin-restricted Hartree–Fock ones.", "energies": "Single points on those structures in def2-TZVPD, with no counterpoise correction. ωB97M-V is the main method, and each molecule has the spin that is lowest in it. Open shells are unrestricted, and so is a singlet saddle, pair's complex or molecule with a partly filled d shell, where ωB97X-D3(BJ) finds that lower. Those states were tested for stability only in that functional, from which the others start. The d⁰ molecules of Cr, Ru and Os were tested too, unless a doubt says otherwise, but are taken as open shells only where all four functionals prefer that by 8 kJ/mol or more, since exact exchange favours it. Other singlet molecules are restricted and untested. r²SCAN has no exact exchange, and usually puts barriers too low. Spin–orbit coupling is left out, but for the levels of free O, OH and halogen atoms, which are from separate first-order PBE0 runs in our DFT code.", "CCSD(T)": "On restricted Hartree–Fock orbitals with a frozen core, in def2-TZVPP, plus MP2's change on going to def2-QZVPP. It isn't extrapolated to a complete basis. Transition metals' outer s and p shells, and the d shells of Ga to Br and In to I, are correlated in these valence bases with no counterpoise correction, which overbinds their saddles and complexes (by up to 26 kJ/mol, or 39%, in a few tests in MP2).", "thermal_terms": "Ideal gases at 1 bar, of rigid rotors with unscaled harmonic vibrations, each in one conformer. The entropy of modes under about 100 cm⁻¹ is damped by Grimme's formula. All the methods share these terms.", "rates": "Transition-state theory from the free reactants over each saddle, with Eckart's tunnelling. That is in series with their meeting, as hard spheres 5 Å across, and with the products' parting, by detailed balance with such a meeting (or for a single product, with its falling apart at kT/h). They're forward rates, in the limit of high pressure, with any complex in a steady state. An error of 10 kJ/mol changes one eightfold at 300 °C. The shared entropies' error can be tenfold too, and isn't in the spread."}, "known_errors": ["Against measurements on small molecules, ωB97M-V missed three of our five marks. Its reaction enthalpies are off by 7 kJ/mol on average (8%) in 27 cases with no transition metal, which passed, and by 20 (24%) in 14 with one, which missed. Its 16 rates of abstraction are off threefold on average, which passed. Its 12 other rates are off twentyfold, and their changes between like cases by 106%, which missed. The worst are its only two of transition metals: Ti(NMe2)4 with NH3 is ten million times too slow, for no known reason, and Fe(CO)4 with H2, which changes spin, 20,000 times too fast. Its 20 activation energies are off by 7 kJ/mol (42%), which missed. In that order CCSD(T), which lacks that Ti case, is off by 6%, 16%, elevenfold, eightfold and 21%. Four more cases have no calculated rate. Nearly all the rates are of silanes and germanes, and none is of Mo, W, Ru, Rh or Ir, nor of an exchange between centres, a silylation, an addition to an oxo or a transfer of O.", "In 47 random cases with a rate, most of them small, a separate search from other random starts gave one over ten times higher in 1 (2%), by 300,000 times, and over ten times lower in 2.", "DFT refines only the potential's lowest saddle for a stage, unless that fails. "], "molecules": {"Ta(CH3)3ClI": {"spin": "singlet", "reacting_bonds": ["Ta–Cl 2.32 Å, order 1.12"], "charges_e": ["Ta +0.65"], "dipole_D": 0.22, "symmetry_number": 3}, "HI": {"spin": "singlet", "reacting_bonds": ["H–I 1.61 Å, order 0.99"], "dipole_D": 0.51, "symmetry_number": 1}, "Ta(CH3)3I2": {"spin": "singlet", "reacting_bonds": ["Ta–I 2.67 Å, order 1.14"], "charges_e": ["Ta +0.61"], "dipole_D": 0.12, "symmetry_number": 6}, "HCl": {"spin": "singlet", "reacting_bonds": ["H–Cl 1.28 Å, order 0.99"], "dipole_D": 1.26, "symmetry_number": 1}}, "reaction_enthalpy_at_298_K_kJ_mol": {"ωB97M-V": 24.7, "PW6B95-D3(BJ)": 19.1, "PBE0-D3(BJ)": 18.2, "r²SCAN-D4": 25.2, "CCSD(T)": 15.2, "range": "10.0 kJ/mol, 49% of their mean size", "signs": "agree"}, "of_which_zero_point_kJ_mol": 2.1, "reaction_entropy_at_298_K_J_mol_K": -12.0, "ωB97M-V_reaction_free_energy_at_1_bar_kJ_mol": {"100 °C": 29.2, "200 °C": 30.4, "300 °C": 31.7, "400 °C": 32.9}, "paths": [{"whole_spin": "singlet", "tries": 128, "path": "The lowest found. A lower one may exist.", "stages": [{"imaginary_mode_cm-1": "385i", "enthalpy_over_the_free_reactants_at_298_K_kJ_mol": {"ωB97M-V": 60.6, "PW6B95-D3(BJ)": 50.3, "PBE0-D3(BJ)": 45.1, "r²SCAN-D4": 48.9, "CCSD(T)": 50.7, "range": "15.5 kJ/mol, 30% of their mean size", "signs": "agree"}, "of_which_zero_point_kJ_mol": 4.2, "entropy_at_298_K_J_mol_K": -168.3, "parting": ["Ta–Cl 2.55 Å, order 0.66", "H–I 1.79 Å, order 0.60"], "forming": ["Ta–I 2.98 Å, order 0.53", "H–Cl 1.65 Å, order 0.33"], "charge_on_the_first_reactants_atoms_e": -0.04, "structure_Å": "Ta 0.00 0.00 0.00; C -0.07 -1.43 1.60; H 0.92 -1.84 1.83; H -0.73 -2.26 1.29; H -0.50 -0.96 2.50; C 0.77 1.30 1.54; H 0.10 1.32 2.41; H 0.87 2.33 1.15; H 1.76 0.95 1.86; C 1.83 0.71 -0.91; H 2.68 0.43 -0.26; H 2.02 0.30 -1.91; H 1.81 1.81 -0.99; Cl 0.78 -2.16 -1.10; I -2.34 1.20 0.34; I -0.87 0.09 -2.85; H 0.09 -1.32 -2.35"}]}], "rates": {"°C": [100, 200, 300, 400], "log10_rate_constant_cm3_per_molecule_and_s": {"ωB97M-V": [-23.6, -21.5, -20.1, -19.1], "PW6B95-D3(BJ)": [-22.1, -20.4, -19.2, -18.3], "PBE0-D3(BJ)": [-21.4, -19.8, -18.7, -17.9], "r²SCAN-D4": [-21.9, -20.2, -19.1, -18.2], "CCSD(T)": [-22.2, -20.4, -19.2, -18.4], "range": [2.2, 1.7, 1.4, 1.2]}, "ωB97M-V_log10_chance_per_collision": [-13.9, -11.9, -10.6, -9.6], "ωB97M-V_limited_at_300_°C_by": "a saddle", "ωB97M-V_tunnelling_factor_at_the_highest_saddle": [1.1, 1.1, 1.0, 1.0]}, "run_times": ["search over shapes, conformers and spins, with the learned potential OrbMol-v2, 4 runs (2 to 15 atoms): 7 to 36 s each on 4 vCPUs (AMD EPYC, Intel Xeon).", "ωB97X-D3(BJ) relaxations and vibrations, and single points in four functionals, in PySCF, 2 runs (15 atoms): 793 to 852 s each on 8 vCPUs (AMD EPYC).", "ωB97X-D3(BJ) relaxations and vibrations, and single points in four functionals, in PySCF, 2 runs (2 atoms): 8 to 11 s each on 4 vCPUs (AMD EPYC).", "search for a reaction's path, with the learned potential OrbMol-v2, 2 runs (17 atoms): 357 to 458 s each on 16 vCPUs (AMD EPYC, Intel Xeon).", "ωB97X-D3(BJ) saddle search and vibrations, and single points in four functionals, in PySCF (17 atoms): 2,223 s on 8 vCPUs (Intel Xeon).", "CCSD(T) in a triple-zeta basis, and MP2 in that and a quadruple-zeta one, in PySCF, 3 runs (15 to 17 atoms): 2,358 to 9,447 s each on 32 vCPUs (AMD EPYC, Intel Xeon).", "CCSD(T) in a triple-zeta basis, and MP2 in that and a quadruple-zeta one, in PySCF, 2 runs (2 atoms): 4 to 5 s each on 4 vCPUs (AMD EPYC)."]}